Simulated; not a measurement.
{"formula": "CaPd5In2", "space_group": "Immm", "property": "plasma frequency and Fermi velocity", "method": {"name": "r²SCAN", "program": "The DFT code and BoltzTraP2 26.3.1", "known_error": "In our tests on 28 metals, its plasma frequencies missed the measured ones by 13% in the median and were mostly too high, most of all in the magnets Fe and FeSn, at 1.7 and 2.6 times the measured."}, "notes": ["BoltzTraP2 interpolated the bands from 578 irreducible k-points. The sums over the Fermi surface are at 300 K, without spin–orbit coupling. The plasma frequency is Drude's, unscreened. All electrons are taken to have one mean free path λ, which isn't calculated. Correlations that make electrons heavier are left out."], "caution": "The crystal's structure or ground state is in some doubt; see the notes after the results.", "values": {"plasma_frequency_eV": 4.05, "rms_fermi_velocity_1e5_m_per_s": 5.99, "resistivity_times_mean_free_path_1e-16_ohm_m2": 20.7, "lowest_plasma_frequency_eV": 3.13, "highest_plasma_frequency_eV": 5.13, "resistivity_times_mean_free_path_along_best_axis_1e-16_ohm_m2": 15.8, "resistivity_times_mean_free_path_along_worst_axis_1e-16_ohm_m2": 30.2}, "structure": {"cell": {"a": 4.165, "b": 5.774, "c": 12.618}, "sites": [["Ca", "2a", 0, 0, 0], ["Pd", "2d", 0.5, 0, 0.5], ["Pd", "8l", 0, 0.2376, 0.3875], ["In", "4j", 0.5, 0, 0.2853]], "relaxed_in": "r²SCAN", "starting_structure": "a guess, made by putting other elements into a known structure and scaling its cell"}, "ground_state": {"method": "r²SCAN", "program": "dft", "energy_above_hull_meV_per_atom": 87, "magnetic_order": "none"}, "notes_on_the_results": {"notes": ["The plasma frequency is 5.13 eV along c, 3.63 along a and 3.13 along b, with a root mean square of 4.05. On their own k-mesh, these sums have 0.33 states per eV and atom at the Fermi level.", "The resistivity times λ is 15.8 × 10⁻¹⁶ Ω m² along c, 20.5 along a and 30.2 along b, with a harmonic mean of 20.7.", "The remaining notes are on the crystal's structure and ground state.", "The crystal's relaxation moved far from the starting structure."]}, "run_times": {"this_property": ["r²SCAN single point with band energies (8 atoms, 320 k-points, bands at 93 k-points): 25 s on 4 vCPUs (AMD EPYC).", "r²SCAN single point with band energies, 4 runs (8 atoms, 320 k-points): from 11 s (bands at 578 k-points) to 19 s (bands at 320 k-points) on 16 vCPUs (AMD EPYC), summing to 60 s.", "BoltzTraP2, band interpolation and Boltzmann transport, 3 runs (8 atoms, 4 bands): from 7 s (93 irreducible k-points) to 7 s (578 irreducible k-points) on 4 vCPUs (AMD EPYC), summing to 21 s.", "Together these used 19 vCPU-minutes."]}}